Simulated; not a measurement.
{"formula": "ZrPd6Pt2", "space_group": "P4_2/mnm", "property": "plasma frequency and Fermi velocity", "method": {"name": "r²SCAN", "program": "The DFT code and BoltzTraP2 26.3.1", "known_error": "In our tests on 28 metals, its plasma frequencies missed the measured ones by 13% in the median and were mostly too high, most of all in the magnets Fe and FeSn, at 1.7 and 2.6 times the measured."}, "notes": ["BoltzTraP2 interpolated the bands from 9112 irreducible k-points. The sums over the Fermi surface are at 300 K, without spin–orbit coupling. The plasma frequency is Drude's, unscreened. All electrons are taken to have one mean free path λ, which isn't calculated. Correlations that make electrons heavier are left out."], "structure": {"cell": {"a": 8.383, "c": 3.97}, "sites": [["Zr", "2a", 0, 0, 0], ["Pd", "4f", 0.3332, 0.3332, 0], ["Pd", "8i", -0.0004, 0.6674, 0], ["Pt", "4g", 0.3339, 0.6661, 0]], "relaxed_in": "r²SCAN", "starting_structure": "a guess, made by putting other elements into another crystal's structure, and relaxing or resizing it with learned potentials"}, "values": {"plasma_frequency_eV": 4.05, "rms_fermi_velocity_1e5_m_per_s": 3.1, "resistivity_times_mean_free_path_1e-16_ohm_m2": 11.6, "lowest_plasma_frequency_eV": 3.75, "highest_plasma_frequency_eV": 4.19, "resistivity_times_mean_free_path_along_best_axis_1e-16_ohm_m2": 11.0, "resistivity_times_mean_free_path_along_worst_axis_1e-16_ohm_m2": 12.7}, "ground_state": {"method": "r²SCAN", "program": "dft", "energy_above_hull_meV_per_atom": 0, "magnetic_order": "none"}, "notes_on_the_results": {"notes": ["The plasma frequency is 4.19 eV in the ab plane and 3.75 along c, with a root mean square of 4.05. On their own k-mesh, these sums have 1.01 states per eV and atom at the Fermi level.", "The resistivity times λ is 11.0 × 10⁻¹⁶ Ω m² in the ab plane and 12.7 along c, with a harmonic mean of 11.6."]}, "run_times": {"this_property": ["r²SCAN single point with band energies, 37 runs (18 atoms, 160 k-points): from 23 s (bands at 210 k-points) to 2.0 min (bands at 484 k-points) on 16 vCPUs, summing to 44 min.", "BoltzTraP2, band interpolation and Boltzmann transport, 5 runs (18 atoms): from 7 s (12 bands, 40 irreducible k-points) to 14 s (13 bands, 1,290 irreducible k-points) on 4 vCPUs (AMD EPYC), summing to 44 s.", "BoltzTraP2, band interpolation and Boltzmann transport, 2 runs (18 atoms, 13 bands): 71 s (3,390 irreducible k-points) and 7.8 min (9,112 irreducible k-points) on 32 vCPUs (AMD EPYC).", "Together these used 17 vCPU-hours."]}}